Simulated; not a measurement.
{"material": "F-43m ScPtSb(110) on F-43m HfPdSn(110)", "family": "junctions of semiconductors and insulators", "design": {"substrate": "HfPdSn", "film": "ScPtSb", "fit": 1}, "method": "One abrupt interface between two stoichiometric slabs in vacuum, at 0 K, with the film strained to the substrate. Each crystal was relaxed beforehand in r²SCAN+rVV10 in VASP. The learned potential PET-MAD ranked its faces and endings, and with D3 chose the arrangement, and but for a ferromagnet set the film's thinning and inner displacements and each slab's far face, which DFT holds as they are. r²SCAN+rVV10 in our DFT code (PAW, 480 eV, dipole correction) relaxed up to 6 Å on each side of the interface, and the same atoms of each slab alone, for up to three pairs of endings. The values are those of the pair with the highest work of separation less what its two cuts cost in the potential. Band edges are those of the unstrained bulk crystals in HSE06, plus any spin–orbit shift from r²SCAN in VASP, lined up by the atoms' potentials in each slab's middle, and followed to the interface along any field there.", "check_against_measurements": {"summary": "The valence offsets were compared with published measurements on 103 pairs, whatever face was measured, and the conduction offsets on 40, many of them derived from measured gaps. They were 0.91 and 0.93 eV off (root mean square). Half of the valence offsets were within 0.38 eV, but 19 missed by over 1 eV, and the worst by 3.9 eV. Sorted afterwards, those with a face that is said to be made neutral by a partly filled plane, or with a warning of a field, did no better than predicting no change, and those with a gap of over 6 eV were about 1.2 eV off. The work and the dipole are unchecked. About a fifth of the library was added after this comparison: most of its magnets, ordered alloys and semimetals, every crystal of over 24 atoms, and those with Pr, Nd or a noble gas.", "properties": {"valence offset": {"bar": "missed, with a mean error in a change of 0.92 eV, against a bar of 0.35 and 1.76 for predicting no change", "least_change_taken_as_resolved": "0.95 eV"}, "conduction offset": {"bar": "missed, with a mean error in a change of 0.70 eV, against a bar of 0.35 and 1.42 for predicting no change", "least_change_taken_as_resolved": "0.95 eV"}}}, "known_limit": "Our DFT code often warns that a k-mesh, which is shifted off Γ, lacks the crystal's symmetry. For 107 bulk crystals with that warning, the HSE06 gaps were within 0.1 eV of VASP's. Its effect on the slabs is untested.", "warnings": ["Nothing tests whether the two crystals would react, or whether this interface could be grown. Other faces, endings or oxygen contents can give very different values."], "substrate": {"formula": "HfPdSn", "space_group": "F-43m", "lattice_lengths_A": [6.301, 6.301, 6.301], "face": "(110)", "cells_in_the_ending": 1, "outer_planes_before_relaxing": "HfPdSn, HfPdSn at 2.2 Å", "hse06_gap_eV": 0.58, "spin_orbit_coupling_included": true, "bare_ionisation_energy_eV": 4.67, "bare_electron_affinity_eV": 4.09}, "film": {"formula": "ScPtSb", "space_group": "F-43m", "lattice_lengths_A": [6.338, 6.338, 6.338], "face": "(110)", "cells_in_the_ending": 1, "outer_planes_before_relaxing": "ScPtSb, ScPtSb at 2.2 Å", "hse06_gap_eV": 0.78, "spin_orbit_coupling_included": true, "bare_ionisation_energy_eV": 4.0, "bare_electron_affinity_eV": 3.23}, "fit": "1 cell of ScPtSb(110) on 1 of HfPdSn(110), with [1-10] along [1-10], in 28.1 Å² and 60 atoms; the film is strained by −0.6% and −0.6% in the plane and +0.6% along its normal", "values": {"valence_offset_eV": 0.46, "conduction_offset_eV": 0.66, "work_of_separation_J_per_m2": 3.71, "shortest_distance_across_A": 2.69, "interface_dipole_eV": -0.21, "alignment": "staggered (type II), with the lower conduction edge in HfPdSn and the higher valence edge in ScPtSb"}, "standard_errors": {}, "definitions": {"valence_offset_eV": "The film's valence edge less the substrate's.", "conduction_offset_eV": "The film's conduction edge less the substrate's.", "work_of_separation_J_per_m2": "The energy to part the interface into two relaxed slabs, with the film still strained.", "shortest_distance_across_A": "The shortest distance between an atom of the substrate and one of the film.", "interface_dipole_eV": "How far joining raises the film's levels against the substrate's, from where a common vacuum level puts them."}, "search": ["the learned potential PET-MAD, with D3's dispersion, relaxed 32 placings, and has a work of separation of 3.70 J/m² for this one", "HfPdSn ends, before relaxing and in one cell of its face, in HfPdSn, HfPdSn at 2.2 Å", "ScPtSb ends, before relaxing and in one cell of its face, in ScPtSb, ScPtSb at 2.2 Å"], "other_endings": [], "bonding": "shortest distance across 2.69 Å (Pt–Hf, the film's atom first); contacts within 1.17 times their covalent radii and 0.7 Å of both atoms' shortest: Pt–Hf 3.6 per nm² at 2.69 Å, Sb–Pd 3.6 per nm² at 2.71 Å, Pt–Sn 3.6 per nm² at 2.75 Å, Sc–Pd 3.6 per nm² at 2.78 Å, Sc–Sn 7.1 per nm² at 3.14 Å, Sb–Hf 7.1 per nm² at 3.18 Å", "structure": {"cell_A": [[4.456, 0.0, 0.0], [0.0, 6.301, 0.0], [0.0, 0.0, 56.0]], "symbols": "Hf Pd Sn Hf Pd Sn Hf Pd Sn Hf Pd Sn Hf Pd Sn Hf Pd Sn Hf Pd Sn Hf Pd Sn Hf Pd Sn Hf Pd Sn Sc Pt Sb Sc Pt Sb Sc Pt Sb Sc Pt Sb Sc Pt Sb Sc Pt Sb Sc Pt Sb Sc Pt Sb Sc Pt Sb Sc Pt Sb", "substrate_atoms": 30, "positions_from_the_learned_potential_A": [[2.23, 3.12, 6.86], [0.0, 1.55, 6.83], [2.23, 6.2, 6.55], [0.0, 0.0, 8.93], [2.23, 4.73, 9.01], [4.46, 3.16, 8.98], [2.23, 3.15, 11.21], [0.0, 1.58, 11.21], [2.23, 0.0, 11.21], [4.46, 0.0, 13.44], [2.23, 4.73, 13.44], [0.0, 3.15, 13.44], [2.23, 3.15, 15.66], [0.0, 1.58, 15.66], [2.23, 0.0, 15.66], [0.0, 0.0, 17.89], [2.23, 4.73, 17.89], [4.46, 3.15, 17.89], [2.23, 3.15, 20.12], [4.46, 1.58, 20.12], [2.23, 0.0, 20.12], [0.0, 6.3, 22.34], [2.23, 4.72, 22.34], [4.45, 3.15, 22.34], [2.23, 3.16, 24.57], [4.45, 1.58, 24.55], [2.23, 0.01, 24.55], [0.0, 0.0, 26.78], [2.23, 4.74, 26.77], [4.45, 3.15, 26.78], [4.46, 6.18, 49.17], [2.23, 4.58, 49.08], [4.45, 2.98, 49.45], [2.23, 3.08, 47.02], [4.45, 1.51, 47.0], [2.23, 6.26, 47.0], [4.45, 6.26, 44.75], [2.23, 4.68, 44.75], [4.45, 3.09, 44.76], [2.23, 3.1, 42.5], [4.46, 1.53, 42.5], [2.23, 6.25, 42.5], [4.45, 6.26, 40.25], [2.23, 4.68, 40.25], [4.45, 3.09, 40.25], [2.23, 3.1, 37.99], [4.46, 1.53, 37.99], [2.23, 6.25, 37.99], [4.45, 6.26, 35.74], [2.23, 4.68, 35.74], [4.45, 3.09, 35.74], [2.23, 3.11, 33.5], [4.45, 1.53, 33.5], [2.23, 6.25, 33.5], [4.45, 6.25, 31.27], [2.22, 4.67, 31.26], [4.45, 3.09, 31.25], [2.22, 3.1, 29.01], [4.45, 1.52, 28.99], [2.22, 6.25, 29.03]], "relaxed_positions_A": [[2.23, 3.12, 6.86], [0.0, 1.55, 6.83], [2.23, 6.2, 6.55], [0.0, 0.0, 8.93], [2.23, 4.73, 9.01], [4.46, 3.16, 8.98], [2.23, 3.15, 11.21], [0.0, 1.58, 11.21], [2.23, 0.0, 11.21], [4.46, 0.0, 13.44], [2.23, 4.73, 13.44], [0.0, 3.15, 13.44], [2.23, 3.15, 15.66], [0.0, 1.58, 15.66], [2.23, 0.0, 15.66], [0.0, 0.0, 17.89], [2.23, 4.73, 17.89], [4.46, 3.15, 17.89], [2.23, 3.15, 20.12], [4.46, 1.58, 20.12], [2.23, 0.0, 20.12], [-0.0, 6.3, 22.34], [2.23, 4.73, 22.35], [4.45, 3.15, 22.34], [2.23, 3.16, 24.58], [4.45, 1.58, 24.57], [2.23, 0.02, 24.56], [-0.0, 0.0, 26.78], [2.23, 4.75, 26.78], [4.45, 3.16, 26.8], [4.45, 6.17, 49.2], [2.23, 4.57, 49.11], [4.45, 2.97, 49.48], [2.23, 3.08, 47.05], [4.45, 1.5, 47.03], [2.23, 6.25, 47.03], [4.45, 6.25, 44.79], [2.23, 4.67, 44.79], [4.45, 3.09, 44.79], [2.22, 3.1, 42.53], [4.45, 1.52, 42.53], [2.23, 6.24, 42.53], [4.45, 6.25, 40.28], [2.23, 4.67, 40.28], [4.45, 3.09, 40.28], [2.22, 3.1, 38.03], [4.45, 1.52, 38.03], [2.23, 6.24, 38.03], [4.45, 6.25, 35.77], [2.23, 4.67, 35.77], [4.45, 3.09, 35.77], [2.23, 3.1, 33.52], [4.45, 1.52, 33.52], [2.22, 6.24, 33.53], [4.45, 6.24, 31.29], [2.22, 4.67, 31.28], [4.45, 3.08, 31.27], [2.23, 3.1, 29.01], [4.45, 1.51, 29.0], [2.23, 6.24, 29.05]], "largest_force_eV_per_A": 0.017}, "run_times": ["structure search with the learned potential PET-MAD and D3 (60 atoms): 105 s on 16 vCPUs (AMD EPYC).", "r²SCAN+rVV10 potentials and edges of a bulk crystal in our DFT code, 2 runs (3 atoms): 5 to 12 s each on 16 vCPUs (AMD EPYC, Intel Xeon).", "HSE06 band edges of a bulk crystal in our DFT code, 2 runs (3 atoms): 8 to 10 s each on 16 vCPUs (AMD EPYC).", "r²SCAN+rVV10 relaxation of a slab in our DFT code, 3 runs (30 to 60 atoms): 48 to 151 s each on 16 vCPUs (AMD EPYC).", "r²SCAN+rVV10 single point of a slab in our DFT code, 3 runs (30 to 60 atoms): 37 to 161 s each on 16 vCPUs (Intel Xeon)."]}